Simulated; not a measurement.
{"series": "Thermal ALD on Co(0001) with SiH4", "what_changes": "the metal's precursor", "about": "These values are gathered from the members' own records, and the series may have further members that aren't given here. A pair of members is compared in the methods that have both. The methods disagree on it if two put it in opposite orders, each by more than any stated margin, and it's otherwise too close to tell if one is within that margin. Signs are counted likewise. A percentage is null where the mean size is within the margin. Agreement between methods doesn't show that they're right.", "quantities": [{"quantity": "the lowest temperature at which one dose of the precursor by itself leaves a C atom a nm² in broken ligands, in K", "methods_and_checks": ["Our own mean-field simulations of thermal ALD on one face of the film, every 25 °C from 50 to 650 °C, with rate constants from plane-wave DFT: rev-vdW-DF2's structures and vibrations, and each functional's single points. Doses are 10 Pa of the precursor for 2 s and 100 Pa of each co-reactant for 10 s. optB88-vdW is close kin to rev-vdW-DF2, and RPBE has no dispersion, which can give a molecule a false barrier to landing. The model has only the film's own surface and buries free carbon only where a quantity says so, so it can miss the decomposition that ends a real window. It assumes that by-products never return, so that an uphill cycle can run, that a dose of Si or B limits itself, and that just one layer of a compound film can react in a cycle, and mixes freely. It also assumes that H and a co-reactant's own species don't crowd the precursor's, though in DFT's layers they do. Many windows rest on that, so a note gives rev-vdW-DF2's value with shared crowding where it differs. Each cycle has its own list of steps, whose choice can change a carbon-bearing precursor's growth hundreds of times, and decide whether there is any. A full layer can jam, since a step's products need their whole size in it, which can give a false lack of growth. Growth can be very sensitive to those sizes: making one residue 7% smaller cut one cycle's a hundredfold, and giving fragments that differ only in H their own sizes, in place of one, moved some onsets by over 200 K, in several functionals alike. Growth counts as the film's where it's near its composition, the precursor doesn't go on depositing with its residues, and no one foreign solid stays favoured, with over one atom a nm² of its foreign elements on the face, through all the doses (in unlimited growth, the precursor's) of the last cycle, or of most of the last ones where they swing. One usually is after some dose, so a real film may be impure. Growth doesn't count as self-limited where a longer dose of the precursor, or of a co-reactant with Al or Zn, was found to raise the deposit steeply, to several layers. All four functionals put every checked deposition from a halide, a carbonyl or RuO4 too far uphill, by about half of its enthalpy's mean size, so a lack of growth, or etching, may be false even where they agree. This model missed our pass mark against published processes (70% of each outcome right, and temperatures within 50 K, better than guessing their median and 75% in order). So did an earlier version, whose cases guided its changes. It ran at its own doses, on flat faces, and is fitted to no case, but wasn't built blind to any. Growth counted, self-limited or not, at any temperature that the paper tried, unless one foreign solid stayed favoured. The figures are rev-vdW-DF2's. Its new cases are too few for a pass. Of 6 processes that grew the metal, it grew it in 3, but all of those are just old cases with one more dose. In 6 that grew an oxide or a nitride, it grew no metal, but nothing else either. For 7 precursors, its temperatures of decomposition were a mean 219 K from the published ones (42% of the absolute temperature; +162 K with its sign), or 120 K (23%; +40 K) if their carbon can become graphite, against 85 K for guessing their median. Many of the published ones are only upper bounds, and one is disputed. On the old cases, which are no test of the changes, it grew the metal in 19 of the 24 that did (RPBE in 4, and rev-vdW-DF2 in 2 if every adsorbate crowds every other), and wrongly in 3 of the 11 that didn't. It was off by 78 K (16%; +58 K) in 18 lowest reported temperatures of growth, against 47 K for guessing, and by 267 K (50%; +255 K) in 8 of decomposition, or 126 K (24%; +37 K) with graphite, against 86 K. Temperatures outside 50 to 650 °C count as those ends, and without graphite 9 of the 15 precursors didn't decompose below 650 °C. Most of the processes that grew the metal burn the ligands of Ru, Rh or Ir, and none confirms the model's growth from a chloride, or of a silicide or an aluminide. The model also missed our pass mark on published processes for Co, Cu, Ni, Pt, W and four nitrides, with no silicide or aluminide among them. They were listed beforehand, but the model was then changed after runs on closely related cycles, and a few weren't calculated. In rev-vdW-DF2 it grew the metal in 13 of 15 that did (7 if every adsorbate crowds every other, and 4 in RPBE), though two of those were only a Cu precursor's own decomposition. The count stayed at 13 until more of nitrogen's steps were added, which made it 14, but that came after these results had been seen, so the gain is no test. It grew the metal in just 2 of 12 more that had been set aside as poorer tests. It grew a conducting nitride in 2 of 10 that did, and only from 450 °C. Of 28 that gave an oxide, another nitride or nothing, it wrongly grew the conductor in 11 (4 with that crowding), and nothing in 14. With O₂ or O₃ as the only co-reactant, all 12 processes of Co, Cu, Ni and W really gave oxides, but it gave the metal in 7. It was off by a mean 122 K (23% of the absolute temperature; +89 K with its sign) in 11 lowest reported temperatures of growth, most of all on the nitrides, against 79 K for guessing their median. In 11 temperatures of decomposition, many only bounds and none on Cu or Ni, it was off by 264 K (51%; +264 K), or 135 K (26%; +84 K) with graphite, against 66 K. Those figures count as 650 °C the 2 that didn't grow below that, and the 7 that didn't decompose (1 with graphite)."], "members": [{"member": "Co(Me-amd)2", "note": "None up to 923 K in RPBE. Perhaps lower in rev-vdW-DF2, r²SCAN+rVV10 and optB88-vdW. The precursor's carbon has no sink in the model's main runs, so any that stays shuts the face, and limits the growth by assumption. A lack of deposition by the precursor alone, or a window's upper end, is therefore no sign that it's stable. In the other limit, if its carbon can also become graphite with no barrier, which may be too easy, the precursor alone first goes on depositing at 250 °C in rev-vdW-DF2. Only bare C atoms and chains become graphite, so any other fragments can jam the face, and delay that by over 100 K. Each functional takes free Co(Me-amd)2 at its own lowest spin, with 1 unpaired electron in rev-vdW-DF2, but 3 in r²SCAN+rVV10. On the face they all began from rev-vdW-DF2's spin, so one that favours another may bind it too weakly, by up to several tenths of an eV. Near or below the simulated amounts of C*, DFT's layers rebuild the face or react, so their saturation is unsure, and a real face may go on reacting.", "rev-vdW-DF2": 323.0, "r²SCAN+rVV10": 323.0, "optB88-vdW": 323.0}, {"member": "Co(acac)2", "note": "None up to 923 K in RPBE. Perhaps lower in rev-vdW-DF2, r²SCAN+rVV10 and optB88-vdW. With no Hubbard U, rev-vdW-DF2 forms CoO from its elements with a static energy of -1.58 eV, 32% less in size than r²SCAN+rVV10's -2.33, so it may miss an oxide. The precursor's carbon has no sink in the model's main runs, so any that stays shuts the face, and limits the growth by assumption. A lack of deposition by the precursor alone, or a window's upper end, is therefore no sign that it's stable. In the other limit, if its carbon can also become graphite with no barrier, which may be too easy, the precursor alone first goes on depositing at 150 °C in rev-vdW-DF2. Only bare C atoms and chains become graphite, so any other fragments can jam the face, and delay that by over 100 K. Each functional takes free Co(acac)2 at its own lowest spin, with 1 unpaired electron in rev-vdW-DF2, but 3 in r²SCAN+rVV10. On the face they all began from rev-vdW-DF2's spin, so one that favours another may bind it too weakly, by up to several tenths of an eV. Near or below the simulated amounts of C*, DFT's layers rebuild the face or react, so their saturation is unsure, and a real face may go on reacting.", "rev-vdW-DF2": 323.0, "r²SCAN+rVV10": 323.0, "optB88-vdW": 323.0}, {"member": "Co(acac)3", "note": "None up to 923 K in RPBE. Perhaps lower in rev-vdW-DF2, r²SCAN+rVV10 and optB88-vdW. With no Hubbard U, rev-vdW-DF2 forms CoO from its elements with a static energy of -1.58 eV, 32% less in size than r²SCAN+rVV10's -2.33, so it may miss an oxide. As the precursor lands, a ligand already lets go of much of its hold on the metal, so its binding includes that, and its first barriers aren't those of the whole molecule. Whether a search finds such a form is partly chance, and can make similar precursors' binding differ by over 2 eV. The precursor's carbon has no sink in the model's main runs, so any that stays shuts the face, and limits the growth by assumption. A lack of deposition by the precursor alone, or a window's upper end, is therefore no sign that it's stable. In the other limit, if its carbon can also become graphite with no barrier, which may be too easy, the precursor alone first goes on depositing at 175 °C in rev-vdW-DF2. Only bare C atoms and chains become graphite, so any other fragments can jam the face, and delay that by over 100 K. Near or below the simulated amounts of C*, DFT's layers rebuild the face or react, so their saturation is unsure, and a real face may go on reacting.", "rev-vdW-DF2": 323.0, "r²SCAN+rVV10": 323.0, "optB88-vdW": 323.0}, {"member": "Co(iPr-amd)2", "note": "None up to 923 K in RPBE. Perhaps lower in rev-vdW-DF2, r²SCAN+rVV10 and optB88-vdW. As the precursor lands, a ligand already lets go of much of its hold on the metal, so its binding includes that, and its first barriers aren't those of the whole molecule. Whether a search finds such a form is partly chance, and can make similar precursors' binding differ by over 2 eV. The precursor's carbon has no sink in the model's main runs, so any that stays shuts the face, and limits the growth by assumption. A lack of deposition by the precursor alone, or a window's upper end, is therefore no sign that it's stable. In the other limit, if its carbon can also become graphite with no barrier, which may be too easy, the precursor alone first goes on depositing at 375 °C in rev-vdW-DF2. Only bare C atoms and chains become graphite, so any other fragments can jam the face, and delay that by over 100 K. Each functional takes free Co(iPr-amd)2 at its own lowest spin, with 1 unpaired electron in rev-vdW-DF2, but 3 in r²SCAN+rVV10 and 3 in RPBE. On the face they all began from rev-vdW-DF2's spin, so one that favours another may bind it too weakly, by up to several tenths of an eV. Near or below the simulated amounts of C*, DFT's layers rebuild the face or react, so their saturation is unsure, and a real face may go on reacting.", "rev-vdW-DF2": 323.0, "r²SCAN+rVV10": 323.0, "optB88-vdW": 323.0}, {"member": "Co(tmeda)Cl2", "note": "None up to 923 K in RPBE. The precursor's carbon has no sink in the model's main runs, so any that stays shuts the face, and limits the growth by assumption. A lack of deposition by the precursor alone, or a window's upper end, is therefore no sign that it's stable. In the other limit, if its carbon can also become graphite with no barrier, which may be too easy, the precursor alone still stops up to 650 °C in rev-vdW-DF2. Other residues, or fragments that don't reach bare C, can still shut the face, so that is no sign of stability either. Near or below the simulated amounts of C*, DFT's layers rebuild the face or react, so their saturation is unsure, and a real face may go on reacting.", "r²SCAN+rVV10": 498.0}]}, {"quantity": "the lowest temperature at which the precursor by itself goes on depositing if its carbon can also become graphite with no barrier, in K", "methods_and_checks": ["Our own mean-field simulations of thermal ALD on one face of the film, every 25 °C from 50 to 650 °C, with rate constants from plane-wave DFT: rev-vdW-DF2's structures and vibrations, and each functional's single points. Doses are 10 Pa of the precursor for 2 s and 100 Pa of each co-reactant for 10 s. optB88-vdW is close kin to rev-vdW-DF2, and RPBE has no dispersion, which can give a molecule a false barrier to landing. The model has only the film's own surface and buries free carbon only where a quantity says so, so it can miss the decomposition that ends a real window. It assumes that by-products never return, so that an uphill cycle can run, that a dose of Si or B limits itself, and that just one layer of a compound film can react in a cycle, and mixes freely. It also assumes that H and a co-reactant's own species don't crowd the precursor's, though in DFT's layers they do. Many windows rest on that, so a note gives rev-vdW-DF2's value with shared crowding where it differs. Each cycle has its own list of steps, whose choice can change a carbon-bearing precursor's growth hundreds of times, and decide whether there is any. A full layer can jam, since a step's products need their whole size in it, which can give a false lack of growth. Growth can be very sensitive to those sizes: making one residue 7% smaller cut one cycle's a hundredfold, and giving fragments that differ only in H their own sizes, in place of one, moved some onsets by over 200 K, in several functionals alike. Growth counts as the film's where it's near its composition, the precursor doesn't go on depositing with its residues, and no one foreign solid stays favoured, with over one atom a nm² of its foreign elements on the face, through all the doses (in unlimited growth, the precursor's) of the last cycle, or of most of the last ones where they swing. One usually is after some dose, so a real film may be impure. Growth doesn't count as self-limited where a longer dose of the precursor, or of a co-reactant with Al or Zn, was found to raise the deposit steeply, to several layers. All four functionals put every checked deposition from a halide, a carbonyl or RuO4 too far uphill, by about half of its enthalpy's mean size, so a lack of growth, or etching, may be false even where they agree. This model missed our pass mark against published processes (70% of each outcome right, and temperatures within 50 K, better than guessing their median and 75% in order). So did an earlier version, whose cases guided its changes. It ran at its own doses, on flat faces, and is fitted to no case, but wasn't built blind to any. Growth counted, self-limited or not, at any temperature that the paper tried, unless one foreign solid stayed favoured. The figures are rev-vdW-DF2's. Its new cases are too few for a pass. Of 6 processes that grew the metal, it grew it in 3, but all of those are just old cases with one more dose. In 6 that grew an oxide or a nitride, it grew no metal, but nothing else either. For 7 precursors, its temperatures of decomposition were a mean 219 K from the published ones (42% of the absolute temperature; +162 K with its sign), or 120 K (23%; +40 K) if their carbon can become graphite, against 85 K for guessing their median. Many of the published ones are only upper bounds, and one is disputed. On the old cases, which are no test of the changes, it grew the metal in 19 of the 24 that did (RPBE in 4, and rev-vdW-DF2 in 2 if every adsorbate crowds every other), and wrongly in 3 of the 11 that didn't. It was off by 78 K (16%; +58 K) in 18 lowest reported temperatures of growth, against 47 K for guessing, and by 267 K (50%; +255 K) in 8 of decomposition, or 126 K (24%; +37 K) with graphite, against 86 K. Temperatures outside 50 to 650 °C count as those ends, and without graphite 9 of the 15 precursors didn't decompose below 650 °C. Most of the processes that grew the metal burn the ligands of Ru, Rh or Ir, and none confirms the model's growth from a chloride, or of a silicide or an aluminide. The model also missed our pass mark on published processes for Co, Cu, Ni, Pt, W and four nitrides, with no silicide or aluminide among them. They were listed beforehand, but the model was then changed after runs on closely related cycles, and a few weren't calculated. In rev-vdW-DF2 it grew the metal in 13 of 15 that did (7 if every adsorbate crowds every other, and 4 in RPBE), though two of those were only a Cu precursor's own decomposition. The count stayed at 13 until more of nitrogen's steps were added, which made it 14, but that came after these results had been seen, so the gain is no test. It grew the metal in just 2 of 12 more that had been set aside as poorer tests. It grew a conducting nitride in 2 of 10 that did, and only from 450 °C. Of 28 that gave an oxide, another nitride or nothing, it wrongly grew the conductor in 11 (4 with that crowding), and nothing in 14. With O₂ or O₃ as the only co-reactant, all 12 processes of Co, Cu, Ni and W really gave oxides, but it gave the metal in 7. It was off by a mean 122 K (23% of the absolute temperature; +89 K with its sign) in 11 lowest reported temperatures of growth, most of all on the nitrides, against 79 K for guessing their median. In 11 temperatures of decomposition, many only bounds and none on Cu or Ni, it was off by 264 K (51%; +264 K), or 135 K (26%; +84 K) with graphite, against 66 K. Those figures count as 650 °C the 2 that didn't grow below that, and the 7 that didn't decompose (1 with graphite)."], "members": [{"member": "Co(Me-amd)2", "note": "No temperature can be given in RPBE. The precursor's carbon has no sink in the model's main runs, so any that stays shuts the face, and limits the growth by assumption. A lack of deposition by the precursor alone, or a window's upper end, is therefore no sign that it's stable. In the other limit, if its carbon can also become graphite with no barrier, which may be too easy, the precursor alone first goes on depositing at 250 °C in rev-vdW-DF2. Only bare C atoms and chains become graphite, so any other fragments can jam the face, and delay that by over 100 K. Each functional takes free Co(Me-amd)2 at its own lowest spin, with 1 unpaired electron in rev-vdW-DF2, but 3 in r²SCAN+rVV10. On the face they all began from rev-vdW-DF2's spin, so one that favours another may bind it too weakly, by up to several tenths of an eV. Near or below the simulated amounts of C*, DFT's layers rebuild the face or react, so their saturation is unsure, and a real face may go on reacting.", "rev-vdW-DF2": 523.0, "r²SCAN+rVV10": 573.0, "optB88-vdW": 548.0}, {"member": "Co(acac)2", "note": "No temperature can be given in RPBE. With no Hubbard U, rev-vdW-DF2 forms CoO from its elements with a static energy of -1.58 eV, 32% less in size than r²SCAN+rVV10's -2.33, so it may miss an oxide. The precursor's carbon has no sink in the model's main runs, so any that stays shuts the face, and limits the growth by assumption. A lack of deposition by the precursor alone, or a window's upper end, is therefore no sign that it's stable. In the other limit, if its carbon can also become graphite with no barrier, which may be too easy, the precursor alone first goes on depositing at 150 °C in rev-vdW-DF2. Only bare C atoms and chains become graphite, so any other fragments can jam the face, and delay that by over 100 K. Each functional takes free Co(acac)2 at its own lowest spin, with 1 unpaired electron in rev-vdW-DF2, but 3 in r²SCAN+rVV10. On the face they all began from rev-vdW-DF2's spin, so one that favours another may bind it too weakly, by up to several tenths of an eV. Near or below the simulated amounts of C*, DFT's layers rebuild the face or react, so their saturation is unsure, and a real face may go on reacting.", "rev-vdW-DF2": 423.0, "optB88-vdW": 423.0}, {"member": "Co(acac)3", "note": "No temperature can be given in RPBE. With no Hubbard U, rev-vdW-DF2 forms CoO from its elements with a static energy of -1.58 eV, 32% less in size than r²SCAN+rVV10's -2.33, so it may miss an oxide. As the precursor lands, a ligand already lets go of much of its hold on the metal, so its binding includes that, and its first barriers aren't those of the whole molecule. Whether a search finds such a form is partly chance, and can make similar precursors' binding differ by over 2 eV. The precursor's carbon has no sink in the model's main runs, so any that stays shuts the face, and limits the growth by assumption. A lack of deposition by the precursor alone, or a window's upper end, is therefore no sign that it's stable. In the other limit, if its carbon can also become graphite with no barrier, which may be too easy, the precursor alone first goes on depositing at 175 °C in rev-vdW-DF2. Only bare C atoms and chains become graphite, so any other fragments can jam the face, and delay that by over 100 K. Near or below the simulated amounts of C*, DFT's layers rebuild the face or react, so their saturation is unsure, and a real face may go on reacting.", "rev-vdW-DF2": 448.0, "optB88-vdW": 423.0}, {"member": "Co(iPr-amd)2", "note": "No temperature can be given in RPBE. As the precursor lands, a ligand already lets go of much of its hold on the metal, so its binding includes that, and its first barriers aren't those of the whole molecule. Whether a search finds such a form is partly chance, and can make similar precursors' binding differ by over 2 eV. The precursor's carbon has no sink in the model's main runs, so any that stays shuts the face, and limits the growth by assumption. A lack of deposition by the precursor alone, or a window's upper end, is therefore no sign that it's stable. In the other limit, if its carbon can also become graphite with no barrier, which may be too easy, the precursor alone first goes on depositing at 375 °C in rev-vdW-DF2. Only bare C atoms and chains become graphite, so any other fragments can jam the face, and delay that by over 100 K. Each functional takes free Co(iPr-amd)2 at its own lowest spin, with 1 unpaired electron in rev-vdW-DF2, but 3 in r²SCAN+rVV10 and 3 in RPBE. On the face they all began from rev-vdW-DF2's spin, so one that favours another may bind it too weakly, by up to several tenths of an eV. Near or below the simulated amounts of C*, DFT's layers rebuild the face or react, so their saturation is unsure, and a real face may go on reacting.", "rev-vdW-DF2": 648.0, "optB88-vdW": 648.0}, {"member": "Co(tmeda)Cl2", "note": "No temperature can be given in rev-vdW-DF2, r²SCAN+rVV10, optB88-vdW and RPBE. The precursor's carbon has no sink in the model's main runs, so any that stays shuts the face, and limits the growth by assumption. A lack of deposition by the precursor alone, or a window's upper end, is therefore no sign that it's stable. In the other limit, if its carbon can also become graphite with no barrier, which may be too easy, the precursor alone still stops up to 650 °C in rev-vdW-DF2. Other residues, or fragments that don't reach bare C, can still shut the face, so that is no sign of stability either. Near or below the simulated amounts of C*, DFT's layers rebuild the face or react, so their saturation is unsure, and a real face may go on reacting."}]}, {"quantity": "the width of the film's window of self-limited growth up to 400 °C, in K (25 for each temperature in it)", "methods_and_checks": ["Our own mean-field simulations of thermal ALD on one face of the film, every 25 °C from 50 to 650 °C, with rate constants from plane-wave DFT: rev-vdW-DF2's structures and vibrations, and each functional's single points. Doses are 10 Pa of the precursor for 2 s and 100 Pa of each co-reactant for 10 s. optB88-vdW is close kin to rev-vdW-DF2, and RPBE has no dispersion, which can give a molecule a false barrier to landing. The model has only the film's own surface and buries free carbon only where a quantity says so, so it can miss the decomposition that ends a real window. It assumes that by-products never return, so that an uphill cycle can run, that a dose of Si or B limits itself, and that just one layer of a compound film can react in a cycle, and mixes freely. It also assumes that H and a co-reactant's own species don't crowd the precursor's, though in DFT's layers they do. Many windows rest on that, so a note gives rev-vdW-DF2's value with shared crowding where it differs. Each cycle has its own list of steps, whose choice can change a carbon-bearing precursor's growth hundreds of times, and decide whether there is any. A full layer can jam, since a step's products need their whole size in it, which can give a false lack of growth. Growth can be very sensitive to those sizes: making one residue 7% smaller cut one cycle's a hundredfold, and giving fragments that differ only in H their own sizes, in place of one, moved some onsets by over 200 K, in several functionals alike. Growth counts as the film's where it's near its composition, the precursor doesn't go on depositing with its residues, and no one foreign solid stays favoured, with over one atom a nm² of its foreign elements on the face, through all the doses (in unlimited growth, the precursor's) of the last cycle, or of most of the last ones where they swing. One usually is after some dose, so a real film may be impure. Growth doesn't count as self-limited where a longer dose of the precursor, or of a co-reactant with Al or Zn, was found to raise the deposit steeply, to several layers. All four functionals put every checked deposition from a halide, a carbonyl or RuO4 too far uphill, by about half of its enthalpy's mean size, so a lack of growth, or etching, may be false even where they agree. This model missed our pass mark against published processes (70% of each outcome right, and temperatures within 50 K, better than guessing their median and 75% in order). So did an earlier version, whose cases guided its changes. It ran at its own doses, on flat faces, and is fitted to no case, but wasn't built blind to any. Growth counted, self-limited or not, at any temperature that the paper tried, unless one foreign solid stayed favoured. The figures are rev-vdW-DF2's. Its new cases are too few for a pass. Of 6 processes that grew the metal, it grew it in 3, but all of those are just old cases with one more dose. In 6 that grew an oxide or a nitride, it grew no metal, but nothing else either. For 7 precursors, its temperatures of decomposition were a mean 219 K from the published ones (42% of the absolute temperature; +162 K with its sign), or 120 K (23%; +40 K) if their carbon can become graphite, against 85 K for guessing their median. Many of the published ones are only upper bounds, and one is disputed. On the old cases, which are no test of the changes, it grew the metal in 19 of the 24 that did (RPBE in 4, and rev-vdW-DF2 in 2 if every adsorbate crowds every other), and wrongly in 3 of the 11 that didn't. It was off by 78 K (16%; +58 K) in 18 lowest reported temperatures of growth, against 47 K for guessing, and by 267 K (50%; +255 K) in 8 of decomposition, or 126 K (24%; +37 K) with graphite, against 86 K. Temperatures outside 50 to 650 °C count as those ends, and without graphite 9 of the 15 precursors didn't decompose below 650 °C. Most of the processes that grew the metal burn the ligands of Ru, Rh or Ir, and none confirms the model's growth from a chloride, or of a silicide or an aluminide. The model also missed our pass mark on published processes for Co, Cu, Ni, Pt, W and four nitrides, with no silicide or aluminide among them. They were listed beforehand, but the model was then changed after runs on closely related cycles, and a few weren't calculated. In rev-vdW-DF2 it grew the metal in 13 of 15 that did (7 if every adsorbate crowds every other, and 4 in RPBE), though two of those were only a Cu precursor's own decomposition. The count stayed at 13 until more of nitrogen's steps were added, which made it 14, but that came after these results had been seen, so the gain is no test. It grew the metal in just 2 of 12 more that had been set aside as poorer tests. It grew a conducting nitride in 2 of 10 that did, and only from 450 °C. Of 28 that gave an oxide, another nitride or nothing, it wrongly grew the conductor in 11 (4 with that crowding), and nothing in 14. With O₂ or O₃ as the only co-reactant, all 12 processes of Co, Cu, Ni and W really gave oxides, but it gave the metal in 7. It was off by a mean 122 K (23% of the absolute temperature; +89 K with its sign) in 11 lowest reported temperatures of growth, most of all on the nitrides, against 79 K for guessing their median. In 11 temperatures of decomposition, many only bounds and none on Cu or Ni, it was off by 264 K (51%; +264 K), or 135 K (26%; +84 K) with graphite, against 66 K. Those figures count as 650 °C the 2 that didn't grow below that, and the 7 that didn't decompose (1 with graphite)."], "members": [{"member": "Co(Me-amd)2", "note": "The precursor's carbon has no sink in the model's main runs, so any that stays shuts the face, and limits the growth by assumption. A lack of deposition by the precursor alone, or a window's upper end, is therefore no sign that it's stable. In the other limit, if its carbon can also become graphite with no barrier, which may be too easy, the precursor alone first goes on depositing at 250 °C in rev-vdW-DF2. Only bare C atoms and chains become graphite, so any other fragments can jam the face, and delay that by over 100 K. Each functional takes free Co(Me-amd)2 at its own lowest spin, with 1 unpaired electron in rev-vdW-DF2, but 3 in r²SCAN+rVV10. On the face they all began from rev-vdW-DF2's spin, so one that favours another may bind it too weakly, by up to several tenths of an eV. Near or below the simulated amounts of C*, DFT's layers rebuild the face or react, so their saturation is unsure, and a real face may go on reacting.", "rev-vdW-DF2": 0.0, "r²SCAN+rVV10": 0.0, "optB88-vdW": 0.0, "RPBE": 0.0}, {"member": "Co(acac)2", "note": "With no Hubbard U, rev-vdW-DF2 forms CoO from its elements with a static energy of -1.58 eV, 32% less in size than r²SCAN+rVV10's -2.33, so it may miss an oxide. The precursor's carbon has no sink in the model's main runs, so any that stays shuts the face, and limits the growth by assumption. A lack of deposition by the precursor alone, or a window's upper end, is therefore no sign that it's stable. In the other limit, if its carbon can also become graphite with no barrier, which may be too easy, the precursor alone first goes on depositing at 150 °C in rev-vdW-DF2. Only bare C atoms and chains become graphite, so any other fragments can jam the face, and delay that by over 100 K. Each functional takes free Co(acac)2 at its own lowest spin, with 1 unpaired electron in rev-vdW-DF2, but 3 in r²SCAN+rVV10. On the face they all began from rev-vdW-DF2's spin, so one that favours another may bind it too weakly, by up to several tenths of an eV. Near or below the simulated amounts of C*, DFT's layers rebuild the face or react, so their saturation is unsure, and a real face may go on reacting.", "rev-vdW-DF2": 0.0, "r²SCAN+rVV10": 0.0, "optB88-vdW": 0.0, "RPBE": 0.0}, {"member": "Co(acac)3", "note": "With no Hubbard U, rev-vdW-DF2 forms CoO from its elements with a static energy of -1.58 eV, 32% less in size than r²SCAN+rVV10's -2.33, so it may miss an oxide. As the precursor lands, a ligand already lets go of much of its hold on the metal, so its binding includes that, and its first barriers aren't those of the whole molecule. Whether a search finds such a form is partly chance, and can make similar precursors' binding differ by over 2 eV. The precursor's carbon has no sink in the model's main runs, so any that stays shuts the face, and limits the growth by assumption. A lack of deposition by the precursor alone, or a window's upper end, is therefore no sign that it's stable. In the other limit, if its carbon can also become graphite with no barrier, which may be too easy, the precursor alone first goes on depositing at 175 °C in rev-vdW-DF2. Only bare C atoms and chains become graphite, so any other fragments can jam the face, and delay that by over 100 K. Near or below the simulated amounts of C*, DFT's layers rebuild the face or react, so their saturation is unsure, and a real face may go on reacting.", "rev-vdW-DF2": 0.0, "r²SCAN+rVV10": 0.0, "optB88-vdW": 0.0, "RPBE": 0.0}, {"member": "Co(iPr-amd)2", "note": "As the precursor lands, a ligand already lets go of much of its hold on the metal, so its binding includes that, and its first barriers aren't those of the whole molecule. Whether a search finds such a form is partly chance, and can make similar precursors' binding differ by over 2 eV. The precursor's carbon has no sink in the model's main runs, so any that stays shuts the face, and limits the growth by assumption. A lack of deposition by the precursor alone, or a window's upper end, is therefore no sign that it's stable. In the other limit, if its carbon can also become graphite with no barrier, which may be too easy, the precursor alone first goes on depositing at 375 °C in rev-vdW-DF2. Only bare C atoms and chains become graphite, so any other fragments can jam the face, and delay that by over 100 K. Each functional takes free Co(iPr-amd)2 at its own lowest spin, with 1 unpaired electron in rev-vdW-DF2, but 3 in r²SCAN+rVV10 and 3 in RPBE. On the face they all began from rev-vdW-DF2's spin, so one that favours another may bind it too weakly, by up to several tenths of an eV. Near or below the simulated amounts of C*, DFT's layers rebuild the face or react, so their saturation is unsure, and a real face may go on reacting.", "rev-vdW-DF2": 0.0, "r²SCAN+rVV10": 0.0, "optB88-vdW": 0.0, "RPBE": 0.0}, {"member": "Co(tmeda)Cl2", "note": "The precursor's carbon has no sink in the model's main runs, so any that stays shuts the face, and limits the growth by assumption. A lack of deposition by the precursor alone, or a window's upper end, is therefore no sign that it's stable. In the other limit, if its carbon can also become graphite with no barrier, which may be too easy, the precursor alone still stops up to 650 °C in rev-vdW-DF2. Other residues, or fragments that don't reach bare C, can still shut the face, so that is no sign of stability either. At 200 °C in optB88-vdW the cycles don't settle, but swing, and their mean is given. Such swings need the model's uniform layer, and may not be real. Near or below the simulated amounts of C*, DFT's layers rebuild the face or react, so their saturation is unsure, and a real face may go on reacting.", "rev-vdW-DF2": 0.0, "r²SCAN+rVV10": 0.0, "optB88-vdW": 0.0, "RPBE": 0.0}, {"member": "CoCl2", "note": "With shared crowding, 50 K. At 225 °C rev-vdW-DF2 favours solid CoCl2 after CoCl2, by 0.03 eV an atom; and Si after SiH4, by 2.04 eV an atom. The model keeps such atoms on top, for another dose to remove, so a real film may be less pure, or that solid. For this halide the functionals may err downhill. rev-vdW-DF2's enthalpy of 1/2 [CoCl2]2(g) → Co(s) + Cl2(g) at 25 °C is 0.99 eV, 40% under ωB97M-V's 1.66 (which uses the metal's measured sublimation), and optB88-vdW's is near it. So their growth, above all by the precursor alone, may be false or begin too cold. In rev-vdW-DF2 CoCl2's dose is over 10,000 times its vapour pressure at 50 to 225 °C, so it would probably just condense there. The model doesn't let it, so any growth there may be false. At 75 °C in RPBE the cycles don't settle, but swing, and their mean is given. Such swings need the model's uniform layer, and may not be real.", "r²SCAN+rVV10": 225.0, "optB88-vdW": 350.0, "RPBE": 350.0}]}]}